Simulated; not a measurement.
{"material": "R-3m Sr₃P₂O₈(0001) on Cmc2₁ Al₄CO₄(110)", "family": "junctions of semiconductors and insulators", "design": {"substrate": "Al4CO4", "film": "Sr3P2O8", "fit": 1}, "method": "One abrupt interface between two stoichiometric slabs in vacuum, at 0 K, with the film strained to the substrate. Indices are on the axes of each space group's standard setting. Each crystal was relaxed beforehand in r²SCAN+rVV10 in VASP. The learned potential PET-MAD ranked its faces and endings, and with D3 chose the arrangement, and but for magnetic metals and some other magnets set the film's thinning and inner displacements and each slab's far face, which DFT holds as they are. r²SCAN+rVV10 in our DFT code (PAW, 480 eV, dipole correction) relaxed up to 6 Å on each side of the interface, and the same atoms of each slab alone, for up to three pairs of endings. The values are those of the pair with the highest work of separation less the cost of its two cuts, which is the potential's less what the bare slabs gain in DFT. Band edges are those of the unstrained bulk crystals in HSE06, plus any spin–orbit shift from r²SCAN in VASP, lined up by the atoms' potentials in each slab's middle, and followed to the interface along any field there.", "check_against_measurements": {"summary": "The valence offsets were compared with published measurements on 103 pairs, whatever face was measured, and the conduction offsets on 40, many of them derived from measured gaps. They were 0.91 and 0.93 eV off (root mean square). Half of the valence offsets were within 0.38 eV, but 19 missed by over 1 eV, and the worst by 3.9 eV. Sorted afterwards, those with a face that is said to be made neutral by a partly filled plane, or with a warning of a field, did no better than predicting no change, and those with a gap of over 6 eV were about 1.2 eV off. The work and the dipole are unchecked. About a fifth of the library was added after this comparison: most of its magnets, ordered alloys and semimetals, every crystal of over 24 atoms, and those with Pr, Nd or a noble gas.", "properties": {"valence offset": {"bar": "missed, with a mean error in a change of 0.92 eV, against a bar of 0.35 and 1.76 for predicting no change", "least_change_taken_as_resolved": "0.95 eV"}, "conduction offset": {"bar": "missed, with a mean error in a change of 0.70 eV, against a bar of 0.35 and 1.42 for predicting no change", "least_change_taken_as_resolved": "0.95 eV"}}}, "known_limit": "Our DFT code often warns that a k-mesh, which is shifted off Γ, lacks the crystal's symmetry. For 107 bulk crystals with that warning, the HSE06 gaps were within 0.1 eV of VASP's. Its effect on the slabs is untested.", "warnings": ["Nothing tests how far the two crystals would react in time, or whether this interface could be grown. Other faces, endings or oxygen contents can give very different values."], "caution": "Some of these results are doubtful; see the notes after them.", "substrate": {"formula": "Al4CO4", "space_group": "Cmc2_1", "lattice_lengths_A": [5.732, 8.5, 9.073], "face": "(110)", "cells_in_the_ending": 1, "outer_planes_before_relaxing": "O, Al₂ at 0.7 Å, O at 1.2 Å, CO₂ at 1.8 Å", "on_the_relaxed_bare_face": "each element's outermost atom lies at a depth of 0.0 Å for O, 0.8 Å for Al and 1.8 Å for C", "hse06_gap_eV": 5.21, "r2scan_rvv10_gap_without_spin_orbit_coupling_eV": 4.27, "spin_orbit_coupling_included": false, "bare_ionisation_energy_eV": 7.4, "bare_electron_affinity_eV": 2.19}, "film": {"formula": "Sr3P2O8", "space_group": "R-3m", "lattice_lengths_A": [5.363, 5.363, 19.742], "face": "(0001)", "cells_in_the_ending": 1, "outer_planes_before_relaxing": "Sr, O₃ at 0.5 Å, P at 1.1 Å, SrO₂ at 2.5 Å", "on_the_relaxed_bare_face": "each element's outermost atom lies at a depth of 0.0 Å for Sr, 0.4 Å for O and 0.9 Å for P", "note": "The lattice lengths are the unstrained crystal's, and the bare levels the strained film's.", "hse06_gap_eV": 7.53, "r2scan_rvv10_gap_without_spin_orbit_coupling_eV": 6.48, "spin_orbit_coupling_included": true, "bare_ionisation_energy_eV": 5.18, "bare_electron_affinity_eV": -2.35}, "fit": "2 cells of Sr₃P₂O₈(0001) on 1 of Al₄CO₄(110), with [1-210] along [1-10], in 46.5 Å² and 150 atoms; the film is strained by −2.3% and −4.4% in the plane and +2.3% along its normal", "values": {"valence_offset_eV": -2.69, "conduction_offset_eV": -0.37, "work_of_separation_J_per_m2": 1.05, "shortest_distance_across_A": 1.87, "interface_dipole_eV": -4.91, "alignment": "staggered (type II), with the lower conduction edge in Sr₃P₂O₈ and the higher valence edge in Al₄CO₄"}, "standard_errors": {}, "definitions": {"valence_offset_eV": "The film's valence edge less the substrate's.", "conduction_offset_eV": "The film's conduction edge less the substrate's.", "work_of_separation_J_per_m2": "The energy to part the interface into two relaxed slabs, with the film still strained.", "shortest_distance_across_A": "The shortest distance between an atom of the substrate and one of the film.", "interface_dipole_eV": "How far joining raises the film's levels against the substrate's, from where a common vacuum level puts them."}, "search": ["the learned potential PET-MAD, with D3's dispersion, relaxed 32 placings, and has a work of separation of 1.28 J/m² for this one", "Al₄CO₄ ends, before relaxing and in one cell of its face, in O, Al₂ at 0.7 Å, O at 1.2 Å, CO₂ at 1.8 Å", "Sr₃P₂O₈ ends, before relaxing and in one cell of its face, in Sr, O₃ at 0.5 Å, P at 1.1 Å, SrO₂ at 2.5 Å"], "other_endings": [], "bonding": "shortest distance across 1.87 Å (O–Al, the film's atom first); contacts within 1.17 times their covalent radii and 0.7 Å of both atoms' shortest: O–Al 6.5 per nm² at 1.87–2.09 Å, Sr–O 6.5 per nm² at 2.23–2.48 Å", "structure": {"cell_A": [[5.126, 0.0, 0.0], [0.0, 9.073, 0.0], [0.0, 0.0, 53.76]], "symbols": "O Al Al O C O O Al Al Al Al O O C O Al Al O O Al Al O C O O Al Al Al Al O O C O Al Al O O Al Al O C O O Al Al Al Al O O C O Al Al O O Al Al O C O O Al Al Al Al O O C O Al Al O Sr O O O P O Sr O P O O O Sr Sr O O O P O Sr O P O O O Sr Sr O O O P O Sr O P O O O Sr Sr O O O P O Sr O P O O O Sr Sr O O O P O Sr O P O O O Sr Sr O O O P O Sr O P O O O Sr", "substrate_atoms": 72, "positions_from_the_learned_potential_A": [[0.47, 2.81, 7.2], [4.39, 1.92, 8.02], [1.53, 3.63, 8.22], [4.77, 0.34, 8.49], [3.12, 2.97, 9.01], [3.07, 6.01, 9.15], [0.58, 4.89, 9.05], [1.47, 6.34, 9.6], [4.0, 4.62, 9.63], [4.9, 9.05, 10.16], [2.47, 1.87, 10.45], [3.26, 0.31, 10.84], [0.74, 1.4, 10.86], [0.73, 7.49, 10.87], [4.22, 4.81, 11.42], [2.17, 8.34, 11.84], [4.78, 6.43, 12.01], [2.46, 2.72, 12.03], [3.3, 7.24, 12.6], [0.98, 1.89, 12.61], [3.6, 3.8, 12.79], [1.6, 0.3, 13.22], [5.04, 2.94, 13.77], [5.04, 5.94, 13.78], [2.53, 4.84, 13.85], [3.31, 6.43, 14.19], [0.85, 4.53, 14.41], [1.71, 9.06, 14.99], [4.38, 1.9, 15.2], [0.03, 0.3, 15.55], [2.65, 1.41, 15.62], [2.66, 7.48, 15.62], [0.96, 4.84, 16.18], [4.09, 8.34, 16.59], [1.58, 6.43, 16.77], [4.4, 2.71, 16.8], [0.09, 7.24, 17.35], [2.91, 1.9, 17.38], [0.4, 3.8, 17.56], [3.53, 0.3, 17.97], [1.83, 2.94, 18.52], [1.84, 5.94, 18.53], [4.45, 4.84, 18.6], [0.11, 6.43, 18.94], [2.77, 4.53, 19.16], [3.63, 9.06, 19.74], [1.17, 1.9, 19.96], [1.96, 0.3, 20.3], [4.57, 1.41, 20.37], [4.58, 7.48, 20.38], [2.96, 4.78, 20.92], [0.9, 8.33, 21.34], [3.54, 6.39, 21.55], [1.18, 2.71, 21.54], [2.05, 7.23, 22.03], [4.82, 1.92, 22.16], [2.33, 3.78, 22.33], [0.28, 0.31, 22.66], [3.73, 2.92, 23.39], [3.72, 5.89, 23.3], [1.2, 4.85, 23.2], [1.97, 6.41, 23.63], [4.74, 4.5, 23.97], [0.4, 0.09, 24.43], [3.0, 1.86, 24.85], [3.82, 0.27, 24.95], [1.28, 1.52, 25.02], [1.21, 7.52, 24.95], [0.12, 4.69, 25.66], [2.77, 8.16, 25.78], [0.21, 6.39, 26.11], [3.69, 6.82, 26.32], [3.15, 4.11, 46.56], [1.82, 6.35, 46.18], [4.47, 6.35, 46.19], [0.59, 4.2, 46.14], [0.58, 5.64, 45.62], [3.15, 4.11, 44.19], [3.15, 7.14, 44.17], [0.58, 5.68, 44.08], [3.15, 4.12, 42.65], [4.47, 7.94, 42.11], [1.83, 7.94, 42.11], [3.15, 5.57, 42.13], [0.58, 5.65, 41.6], [3.15, 7.16, 39.98], [4.38, 4.87, 39.46], [1.91, 4.86, 39.45], [0.59, 7.23, 39.43], [0.59, 8.68, 38.9], [3.15, 7.14, 37.48], [0.58, 5.65, 37.43], [0.59, 8.69, 37.37], [3.15, 7.16, 35.95], [1.91, 6.43, 35.4], [4.38, 6.43, 35.4], [3.15, 8.61, 35.42], [0.58, 8.67, 34.87], [0.59, 5.65, 33.25], [4.44, 7.9, 32.82], [1.94, 7.88, 32.7], [3.26, 5.83, 32.05], [3.23, 7.37, 32.04], [0.8, 6.14, 30.38], [3.1, 3.66, 30.51], [3.29, 8.05, 30.64], [0.65, 5.44, 29.03], [4.49, 4.67, 28.85], [1.85, 4.57, 28.67], [0.66, 6.61, 27.96], [3.18, 6.79, 28.54], [0.59, 8.64, 46.56], [4.39, 1.81, 46.18], [1.91, 1.81, 46.19], [3.15, 8.73, 46.14], [3.15, 1.11, 45.62], [0.58, 8.65, 44.19], [0.59, 2.6, 44.17], [3.14, 1.14, 44.08], [0.58, 8.66, 42.65], [1.9, 3.41, 42.11], [4.39, 3.4, 42.11], [0.59, 1.03, 42.13], [3.15, 1.11, 41.6], [0.59, 2.62, 39.98], [1.82, 0.33, 39.46], [4.47, 0.33, 39.45], [3.15, 2.69, 39.43], [3.15, 4.14, 38.9], [0.59, 2.61, 37.48], [3.15, 1.11, 37.43], [3.15, 4.16, 37.37], [0.58, 2.62, 35.95], [4.47, 1.9, 35.4], [1.82, 1.89, 35.4], [0.59, 4.07, 35.42], [3.15, 4.14, 34.87], [3.15, 1.11, 33.25], [1.79, 3.38, 32.69], [4.41, 3.33, 32.8], [0.61, 1.18, 32.7], [0.53, 2.64, 32.22], [2.49, 1.66, 29.13], [0.73, 8.97, 30.35], [0.41, 2.61, 30.7], [3.28, 1.14, 27.93], [2.5, 8.97, 27.42], [4.72, 0.79, 28.29], [3.28, 2.21, 26.76], [0.69, 2.84, 27.1]], "relaxed_positions_A": [[0.47, 2.81, 7.2], [4.39, 1.92, 8.02], [1.53, 3.63, 8.22], [4.77, 0.34, 8.49], [3.12, 2.97, 9.01], [3.07, 6.01, 9.15], [0.58, 4.89, 9.05], [1.47, 6.34, 9.6], [4.0, 4.62, 9.63], [4.9, 9.05, 10.16], [2.47, 1.87, 10.45], [3.26, 0.31, 10.84], [0.74, 1.4, 10.86], [0.73, 7.49, 10.87], [4.22, 4.81, 11.42], [2.17, 8.34, 11.84], [4.78, 6.43, 12.01], [2.46, 2.72, 12.03], [3.3, 7.24, 12.6], [0.98, 1.89, 12.61], [3.6, 3.8, 12.79], [1.6, 0.3, 13.22], [5.04, 2.94, 13.77], [5.04, 5.94, 13.78], [2.53, 4.84, 13.85], [3.31, 6.43, 14.19], [0.85, 4.53, 14.41], [1.71, 9.06, 14.99], [4.38, 1.9, 15.2], [0.03, 0.3, 15.55], [2.65, 1.41, 15.62], [2.66, 7.48, 15.62], [0.96, 4.84, 16.18], [4.09, 8.34, 16.59], [1.58, 6.43, 16.77], [4.4, 2.71, 16.8], [0.09, 7.24, 17.35], [2.91, 1.9, 17.38], [0.4, 3.8, 17.56], [3.53, 0.3, 17.97], [1.83, 2.94, 18.52], [1.84, 5.94, 18.53], [4.45, 4.84, 18.6], [0.11, 6.43, 18.94], [2.77, 4.53, 19.16], [3.63, 9.06, 19.74], [1.17, 1.9, 19.96], [1.96, 0.3, 20.3], [4.57, 1.41, 20.37], [4.58, 7.48, 20.38], [2.94, 4.79, 20.94], [0.89, 8.33, 21.32], [3.53, 6.4, 21.53], [1.19, 2.7, 21.56], [2.04, 7.24, 22.05], [4.82, 1.91, 22.15], [2.33, 3.78, 22.32], [0.29, 0.3, 22.68], [3.73, 2.93, 23.39], [3.74, 5.91, 23.31], [1.22, 4.84, 23.24], [1.98, 6.41, 23.62], [4.73, 4.51, 23.96], [0.42, 0.07, 24.43], [3.01, 1.85, 24.81], [3.86, 0.3, 25.02], [1.32, 1.49, 25.04], [1.25, 7.51, 24.98], [0.09, 4.7, 25.68], [2.79, 8.19, 25.8], [0.23, 6.4, 26.11], [3.73, 6.87, 26.35], [3.15, 4.05, 46.48], [1.83, 6.29, 46.1], [4.47, 6.29, 46.1], [0.59, 4.14, 46.05], [0.59, 5.59, 45.54], [3.15, 4.06, 44.1], [3.15, 7.08, 44.09], [0.58, 5.62, 44.0], [3.15, 4.07, 42.57], [4.47, 7.89, 42.03], [1.83, 7.88, 42.03], [3.15, 5.51, 42.05], [0.59, 5.59, 41.52], [3.15, 7.1, 39.9], [4.39, 4.81, 39.37], [1.91, 4.81, 39.37], [0.59, 7.17, 39.34], [0.59, 8.62, 38.82], [3.15, 7.09, 37.39], [0.58, 5.59, 37.34], [0.59, 8.64, 37.29], [3.15, 7.1, 35.86], [1.91, 6.38, 35.31], [4.39, 6.37, 35.32], [3.15, 8.55, 35.34], [0.59, 8.62, 34.79], [0.59, 5.59, 33.17], [4.43, 7.85, 32.8], [1.93, 7.85, 32.68], [3.23, 5.75, 32.18], [3.22, 7.28, 32.05], [0.82, 5.89, 30.49], [3.06, 3.64, 30.5], [3.29, 7.88, 30.62], [0.63, 5.34, 29.07], [4.46, 4.6, 28.84], [1.81, 4.5, 28.62], [0.62, 6.6, 28.1], [3.14, 6.68, 28.49], [0.59, 8.59, 46.48], [4.39, 1.76, 46.1], [1.91, 1.75, 46.1], [3.15, 8.68, 46.05], [3.15, 1.05, 45.54], [0.58, 8.59, 44.1], [0.59, 2.54, 44.09], [3.15, 1.09, 44.0], [0.59, 8.6, 42.57], [1.9, 3.35, 42.03], [4.39, 3.34, 42.03], [0.59, 0.98, 42.05], [3.15, 1.06, 41.52], [0.59, 2.57, 39.9], [1.82, 0.27, 39.37], [4.47, 0.27, 39.37], [3.15, 2.64, 39.34], [3.15, 4.09, 38.82], [0.59, 2.55, 37.39], [3.15, 1.05, 37.34], [3.15, 4.1, 37.29], [0.59, 2.56, 35.86], [4.47, 1.84, 35.31], [1.82, 1.84, 35.32], [0.59, 4.01, 35.34], [3.15, 4.08, 34.79], [3.15, 1.06, 33.17], [1.79, 3.3, 32.67], [4.41, 3.27, 32.78], [0.59, 1.11, 32.66], [0.52, 2.57, 32.18], [2.55, 1.58, 29.24], [0.77, 8.93, 30.2], [0.4, 2.57, 30.67], [3.28, 1.12, 27.97], [2.49, 8.95, 27.48], [4.74, 0.77, 28.27], [3.24, 2.21, 26.85], [0.66, 2.81, 27.03]], "largest_force_eV_per_A": 0.073}, "notes_on_the_results": {"warnings": ["In the slab of Sr₃P₂O₈, the elements' potentials have shifted from the bulk's by amounts that differ by 0.28 eV, and their mean places its edges.", "The joined cell has rearranged, moving an atom of O in Sr₃P₂O₈ by 1.8 Å, and another search could end elsewhere."]}, "run_times": ["structure search with the learned potential PET-MAD and D3 (150 atoms): 531 s on 16 vCPUs (AMD EPYC).", "r²SCAN+rVV10 potentials and edges of a bulk crystal in our DFT code, 2 runs (13 to 18 atoms): 6 to 7 s each on 16 vCPUs (AMD EPYC).", "HSE06 band edges of a bulk crystal in our DFT code, 2 runs (13 to 18 atoms): 10 to 11 s each on 16 vCPUs (AMD EPYC).", "r²SCAN+rVV10 relaxation of a slab in our DFT code (150 atoms): 743 s on 16 vCPUs (AMD EPYC).", "r²SCAN+rVV10 single point of a slab in our DFT code, 3 runs (72 to 150 atoms): 29 to 143 s each on 16 vCPUs (AMD EPYC, Intel Xeon).", "r²SCAN+rVV10 relaxation of a slab in our DFT code, 2 runs (72 to 78 atoms): 30 to 57 s each on 16 vCPUs (AMD EPYC)."]}